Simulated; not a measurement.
{"formula": "BaSr5", "space_group": "C2/m", "property": "relaxed structure and formation energy", "method": {"name": "r²SCAN", "program": "dft", "known_error": "On alloys and other crystals with few anions or none in our tests, it missed measured formation enthalpies by 0.05 eV per atom and volumes by 1.5% on average. Its competing phases and elements may have used any of our builds. Put on one zero, their energies agreed within 0.13 meV per atom in nine of ten, but about one magnetic run in fifty ended in another state."}, "notes": ["A learned potential took the relaxation's first steps, and DFT finished it. No distortion of lower symmetry was looked for, except any that an order of spins or orbitals brings, so the crystal may be unstable against one.", "The states at the Fermi level are averaged over about 0.1 eV.", "A label such as Sr1 counts that element's sites, in the structure's order."], "caution": "Some of these results are doubtful; see the notes after them.", "structure": {"cell": {"a": 14.834, "b": 6.856, "c": 8.514, "beta": 126.47}, "sites": [["Ba", "2a", 0, 0, 0], ["Sr", "2c", 0, 0, 0.5], ["Sr", "4i", 0.3311, 0, 0.664], ["Sr", "4i", 0.3354, 0, 0.169]], "relaxed_in": "r²SCAN", "before_relaxation": {"source": "a guess, made by putting other elements into another crystal's structure, and relaxing or resizing it with learned potentials", "space_group": "C2/m", "cell": {"a": 14.479, "b": 6.824, "c": 8.361, "beta": 125.16}, "sites": [["Ba", "2a", 0, 0, 0], ["Sr", "2c", 0, 0, 0.5], ["Sr", "4i", 0.3295, 0, 0.6645], ["Sr", "4i", 0.3372, 0, 0.1712]]}}, "values": {"formation_energy_eV_per_atom": null, "cohesive_energy_eV_per_atom": 1.86, "band_gap_eV": 0.0, "states_at_fermi_level_per_eV_per_atom": 0.32, "unenhanced_sommerfeld_coefficient_mJ_per_K2_per_mol_of_atoms": 0.74, "density_g_per_cm3": 2.74, "volume_Å3_per_atom": 58.03, "magnetic_order": "ferrimagnetic", "kind_of_order_is_decided_in_this_method": true, "net_moment_μB_per_formula_unit": 0.04, "dimensions_of_bonding": 3, "is_polar": false, "nearest_neighbours_Å": {"Sr–Sr": 4.17, "Ba–Sr": 4.21}, "neighbours": {"Ba": "14 Sr (8 at 4.21 to 4.28 and 6 at 4.80 to 4.89 Å)", "Sr1": "6 Sr (4 at 4.18 and 2 at 4.23 Å) and 2 Ba at 4.26 Å", "Sr2": "6 Sr at 4.17 to 4.26 Å and 3 Ba (2 at 4.21 and 1 at 4.80 Å)", "Sr3": "11 Sr (7 at 4.18 to 4.26 and 4 at 4.78 to 4.90 Å) and 3 Ba (1 at 4.28 and 2 at 4.89 Å)"}, "energy_above_hull_meV_per_atom": null}, "notes_on_the_results": {"notes": ["The energy above the hull has no value, since the competing phases weren't searched for spins that no one atom holds, which could lower them too. Nor were the elements, so the formation energy, which such spins could change by much of its size, has no value either.", "The spin density's absolute value adds up to 3.35 μB per formula unit, and the moments within atomic spheres, without their signs, to 0.05. Before it's relaxed, this state lies 37 meV per atom below the one without spin. DFT often gives a metal weak moments that the real one lacks, so this one's may not be real.", "In its magnetic order, a distortion shifts atoms by up to 0.01 Å, which is averaged out in the structure that is given."]}, "run_times": {"relaxation_and_ground_state": ["The learned potential PET-MAD, first guess at the structure, which DFT may not use (6 atoms): 14 s on 4 vCPUs (AMD EPYC).", "r²SCAN single point, 9 runs (6 atoms): from 11 s (120 k-points, light settings) to 76 s (120 k-points, spin-polarised, light settings) on 4 vCPUs (AMD EPYC), summing to 6.0 min.", "r²SCAN relaxation, 2 runs (6 atoms, 5 steps): 10 s (135 k-points) and 18 s (288 k-points) on 16 vCPUs (AMD EPYC).", "r²SCAN single point, 18 runs: from 12 s (6 atoms, 4×4×4 k-mesh, light settings) to 4.5 min (12 atoms, 32 k-points, spin-polarised, light settings) on 4 vCPUs (Intel Xeon), summing to 39 min.", "r²SCAN relaxation, 3 runs (6 atoms, spin-polarised): from 5.4 min (135 k-points, 6 steps) to 12 min (288 k-points, 4 steps) on 4 vCPUs (Intel Xeon), summing to 28 min.", "r²SCAN single point with band energies, 4 runs (6 atoms, 288 k-points, spin-polarised): from 4.9 min (bands at 75 k-points) to 6.7 min (bands at 172 k-points) on 4 vCPUs (Intel Xeon), summing to 23 min.", "Together these used 6.5 vCPU-hours."]}}